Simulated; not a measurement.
{"subject": "Segregation of W to the Σ5 (310)[001] symmetric tilt boundary of Rh (fcc)", "series": ["Guests at the Σ5 (310)[001] symmetric tilt boundary of Rh (fcc), in which the guest changes", "W at the grain boundaries of Rh (fcc), in which the boundary changes", "W at the Σ5 (310)[001] symmetric tilt boundary of fcc metals, in which the host changes"], "method": "Plane-wave PAW r²SCAN, at a cutoff of 450 eV, with no spin–orbit coupling, zero-point energy or entropy. The periodic cell has 152 sites and one guest for every 0.91 nm² of the boundary, 9.7 Å from its images. Its size is fixed, and its second boundary, whose atoms are held, is 11.8 Å away. The learned potential PET-MAD proposed forms at the boundary from 21 starts. r²SCAN relaxed 6 of those forms, mostly the likeliest to be lowest. The perfect crystal, in a cell of 108 sites, was searched likewise. The starts had the guest both on sites and in holes, and an atom that it replaces goes to the perfect crystal. A guest beside a vacancy wasn't tried, and a large one may lie lower there. Relaxations ran to 0.015 eV/Å, looser than the program's default, on 4 k-points with a Gaussian smearing of 0.25 eV. Each energy is a single point on 28 k-points, at a smearing of 0.15 eV, with a search for lower electronic states, extrapolated to no smearing. In those the program solves a few k-points and interpolates to the rest, which isn't its default, and the search's trials take a coarser mesh. The other cells' meshes are about as dense. The other methods are such single points on r²SCAN's lowest structures, scaled to their own volume of Rh: PBEsol (360 eV, lengths × 0.9943) and RPBE (360 eV, lengths × 1.0142). Neighbours are an element's atoms up to 1.25 times as far as its nearest. A segregation energy is a form's energy less that of the guest's lowest form in the perfect crystal, so a negative one means that the boundary binds it. Whether the guest would dissolve or precipitate isn't tested.", "known_errors": "In our tests on 14 cases in metals, twice the area moved the lowest segregation energy by 0.04 eV on average (6% of the mean size, and at most 0.20 eV), and the change in the work of separation by 0.05 eV on average (5% of the mean size, and at most 0.39 eV). Harder searches on other potentials found a form over 0.05 eV lower, in the bulk or at the boundary, in none of 40 random cases, and on the faces in 1 of 40.", "lab_check": "This sort missed its lab check, of segregation energies in metals. Differences between guests' enthalpies in one metal were off by 0.43 eV, or 139% of their measured size. The median of three of our higher-energy boundaries stood for a polycrystal. Ours is the lowest site's energy at 0 K, while a measurement is made hot, and averages over many sites.", "clean_boundary": {"method": "r²SCAN", "crystal": "fcc", "sigma": 5, "disorientation_deg": 36.87, "energy_J_m2": 1.458, "excess_volume_A": 0.35, "work_of_separation_J_m2": 4.14, "roomiest_hole_radius_A": 2.08, "roomiest_hole_radius_in_the_bulk_A": 1.9, "repeat_in_coincidence_cells": 1, "found_by": "A search of 3,467 trials on interatomic potentials, ranked by the learned PET-MAD, varied the grains' slide, the boundary's number of atoms and its repeat, at the crystal's composition. r²SCAN relaxed the lowest candidates, and this is the lowest of those that ended soundly, or the simplest that ties with it."}, "in_the_perfect_crystal": [{"form": "in place of Rh", "r²SCAN": {"site_without_the_guest": {"neighbours": "12 Rh at a mean 2.69 Å", "Voronoi_volume_A3": 13.7}, "guest_to_neighbours_A": {"Rh": [2.67, 2.67, 2.67, 2.67, 2.67, 2.67, 2.67, 2.67, 2.67, 2.67, 2.67, 2.67]}, "guest_Voronoi_volume_A3": 13.5, "largest_move_of_the_host_A": 0.03, "guest_Bader_charge_e": 1.19}}], "at_the_boundary": [{"form": "in place of Rh, 3.5 Å from the plane (the tightest site)", "such_places_per_nm2": 8.76, "r²SCAN": {"site_without_the_guest": {"neighbours": "12 Rh at a mean 2.68 Å", "Voronoi_volume_A3": 13.7}, "guest_to_neighbours_A": {"Rh": [2.6, 2.6, 2.65, 2.66, 2.66, 2.67, 2.69, 2.69, 2.7, 2.7, 2.71, 2.72]}, "guest_Voronoi_volume_A3": 13.5, "largest_move_of_the_host_A": 0.06, "guest_Bader_charge_e": 1.21, "segregation_energy_eV": -0.23}}, {"form": "in place of Rh, 2.3 Å from the plane", "such_places_per_nm2": 8.76, "r²SCAN": {"site_without_the_guest": {"neighbours": "11 Rh at a mean 2.67 Å", "Voronoi_volume_A3": 14.2}, "guest_to_neighbours_A": {"Rh": [2.57, 2.57, 2.64, 2.65, 2.65, 2.65, 2.68, 2.69, 2.74, 2.74, 2.75, 3.21]}, "guest_Voronoi_volume_A3": 14.0, "largest_move_of_the_host_A": 0.06, "guest_Bader_charge_e": 1.18, "segregation_energy_eV": -0.01}}, {"form": "in place of Rh, 2.9 Å from the plane", "such_places_per_nm2": 8.76, "r²SCAN": {"site_without_the_guest": {"neighbours": "12 Rh at a mean 2.69 Å", "Voronoi_volume_A3": 13.8}, "guest_to_neighbours_A": {"Rh": [2.61, 2.63, 2.65, 2.65, 2.68, 2.68, 2.68, 2.69, 2.69, 2.7, 2.7, 2.7]}, "guest_Voronoi_volume_A3": 13.5, "largest_move_of_the_host_A": 0.06, "guest_Bader_charge_e": 1.18, "segregation_energy_eV": 0.05}}, {"form": "in place of Rh, 1.8 Å from the plane", "such_places_per_nm2": 8.76, "r²SCAN": {"site_without_the_guest": {"neighbours": "10 Rh at a mean 2.64 Å", "Voronoi_volume_A3": 14.3}, "guest_to_neighbours_A": {"Rh": [2.44, 2.59, 2.59, 2.61, 2.63, 2.64, 2.65, 2.65, 2.69, 2.69]}, "guest_Voronoi_volume_A3": 14.0, "largest_move_of_the_host_A": 0.05, "guest_Bader_charge_e": 1.18, "segregation_energy_eV": 0.1}}, {"form": "in place of Rh, 0.6 Å from the plane", "such_places_per_nm2": 8.76, "r²SCAN": {"site_without_the_guest": {"neighbours": "9 Rh at a mean 2.63 Å", "Voronoi_volume_A3": 14.4}, "guest_to_neighbours_A": {"Rh": [2.42, 2.56, 2.56, 2.57, 2.62, 2.64, 2.64, 2.65, 2.65]}, "guest_Voronoi_volume_A3": 13.8, "largest_move_of_the_host_A": 0.11, "guest_Bader_charge_e": 1.14, "segregation_energy_eV": 0.24}}, {"form": "in place of Rh, 1.0 Å from the plane (the roomiest site)", "such_places_per_nm2": 8.76, "r²SCAN": {"site_without_the_guest": {"neighbours": "11 Rh at a mean 2.78 Å", "Voronoi_volume_A3": 16.0}, "guest_to_neighbours_A": {"Rh": [2.66, 2.68, 2.69, 2.69, 2.69, 2.69, 2.69, 2.7, 2.72, 2.72]}, "guest_Voronoi_volume_A3": 15.6, "largest_move_of_the_host_A": 0.07, "guest_Bader_charge_e": 1.14, "segregation_energy_eV": 0.47}}], "lowest_form": {"segregation_energy_eV": {"r²SCAN": -0.23, "PBEsol": -0.22, "RPBE": -0.2}, "agreement": "The methods agree on the sign. In r²SCAN, PBEsol and RPBE the boundary binds the guest. They span 0.03 eV, or 13% of the largest."}, "cohesion": {"method": "The cell is parted at the weakest cut that was found for the clean boundary (others may be as weak) by 13 Å of vacuum, with a dipole correction, and relaxed. The change in the work of separation is the guest's energy on the faces less that in its lowest form at the boundary (Rice and Wang's measure), so a positive one strengthens it and a negative one embrittles it. This is ideal brittle parting, with no plasticity, and it matters only as far as the guest gathers there. r²SCAN relaxed 3 of the potential's forms on the faces.", "lab_check": "This sort passed its lab check, of the sign of a guest's effect on cohesion in metals. Most of those measurements are loose, and the size of the change is unchecked.", "with_the_guest_in_its_lowest_form_on_or_just_under_either_face": {"form": "in place of Rh, 2.2 Å beneath the outermost plane of a face", "r²SCAN": {"site_without_the_guest": {"neighbours": "12 Rh at a mean 2.67 Å", "Voronoi_volume_A3": 13.4}, "guest_to_neighbours_A": {"Rh": [2.52, 2.57, 2.57, 2.62, 2.68, 2.68, 2.68, 2.69, 2.71, 2.73, 2.73, 2.74]}, "guest_Voronoi_volume_A3": 13.3, "largest_move_of_the_host_A": 0.1, "guest_Bader_charge_e": 1.25, "change_in_work_function_eV": -0.05, "segregation_energy_eV": -0.37}, "change_in_work_of_separation_eV_per_guest": {"r²SCAN": -0.14, "PBEsol": -0.14, "RPBE": -0.14}, "at_this_coverage": {"r²SCAN": {"J_m2": -0.02, "percent_of_the_clean_work": -0.6}}, "agreement": "The methods agree on the sign. In r²SCAN, PBEsol and RPBE it lowers the work of separation of the boundary. They span 0.00 eV, or 0% of the largest."}, "with_the_guest_left_where_that_cut_finds_it": "That cut misses the guest, which stays 2.8 Å under a face."}, "structure": {"about": "The lowest form at the boundary, relaxed in r²SCAN, in Å, from the guest outwards. The boundary is normal to z.", "cell": [[7.601, 6.009, 0.0], [-7.601, 6.009, 0.0], [0.0, 0.0, 23.541]], "atoms": "W 0.00 0.00 0.00; Rh -1.92 0.60 1.66; Rh 1.92 0.60 1.66; Rh 0.00 2.39 1.13; Rh -1.89 -1.79 0.55; Rh 1.89 -1.79 0.55; Rh 0.00 -1.18 2.40; Rh -1.88 1.79 -0.69; Rh 1.88 1.79 -0.69; Rh 0.00 -2.39 -1.26; Rh -1.89 -0.61 -1.84; Rh 1.89 -0.61 -1.84; Rh 0.00 1.18 -2.46; Rh 0.00 -3.61 1.15; Rh -3.80 0.01 -0.07; Rh 3.81 0.01 -0.07; Rh 0.00 3.61 -1.28; Rh 0.00 -1.21 -3.67; Rh -1.90 -0.10 4.01; Rh 1.90 -0.10 4.01; Rh -1.89 2.93 2.83; Rh 1.89 2.93 2.83; Rh -1.91 -3.10 2.83; Rh 1.91 -3.10 2.83; Rh -3.78 2.40 1.15; Rh 3.78 2.40 1.15; Rh -1.90 4.20 0.56; Rh 1.90 4.20 0.56; Rh -3.78 -2.39 -1.28; Rh 3.78 -2.39 -1.28; Rh -1.90 -4.20 -0.70; Rh 1.90 -4.20 -0.70; Rh -3.80 -1.20 2.42; Rh 3.81 -1.20 2.42; Rh -3.80 1.20 -2.47; Rh -1.90 0.58 -4.24; Rh 1.90 0.58 -4.24; Rh 3.80 1.20 -2.47; Rh -1.90 3.00 -3.09; Rh -1.90 -3.00 -3.09; Rh 1.90 3.00 -3.09; Rh 1.90 -3.00 -3.09; Rh 0.00 1.80 4.41; Rh 0.00 -4.83 -2.48; Rh -3.81 -1.22 -3.69; Rh 3.82 -1.22 -3.69; Rh 0.00 2.40 -4.90; Rh 0.00 4.87 2.46; Rh 0.00 -0.61 5.69; Rh -5.69 0.60 1.64; Rh 5.70 0.60 1.64; Rh 0.00 -6.01 -0.07; Rh -5.69 -0.62 -1.85; Rh 5.70 -0.62 -1.85; Rh 1.90 -2.42 5.18; Rh -1.90 -2.41 5.18; Rh 0.00 4.79 -3.67; Rh 0.00 -3.62 -4.87; Rh 3.79 1.80 4.40; Rh 0.00 -4.20 4.40; Rh -3.79 1.80 4.40; Rh 0.00 -0.01 -6.09; Rh -1.90 -1.81 -5.50; Rh 1.91 -1.81 -5.50; Rh 1.90 3.60 5.18; Rh -1.90 3.60 5.18; Rh -3.80 2.38 -4.87; Rh 3.80 2.38 -4.87; Rh 1.90 1.19 6.27; Rh -1.90 1.19 6.27; Rh -3.80 -0.61 5.68; Rh 3.80 -0.61 5.69; Rh 5.69 -0.09 4.00; Rh -5.69 -0.09 4.00; Rh -1.90 1.80 -6.59; Rh 1.90 1.79 -6.59; Rh -5.70 0.58 -4.25; Rh 5.70 0.58 -4.25; Rh -3.80 -0.01 -6.10; Rh -1.90 4.20 -5.50; Rh 1.91 4.20 -5.51; Rh 3.80 -0.01 -6.10; Rh 0.00 -3.01 6.90; Rh 0.00 3.01 6.90; Rh 0.00 -2.43 -7.37; Rh 0.00 5.41 5.68; Rh -1.90 -1.20 7.53; Rh 1.90 -1.20 7.53; Rh -1.90 -0.52 -7.77; Rh 1.90 -0.52 -7.77; Rh -1.90 -4.21 -6.59; Rh 1.90 -4.21 -6.59; Rh 0.00 0.60 8.10; Rh 0.00 3.58 -7.37; Rh -3.80 3.01 6.90; Rh -3.80 -3.00 6.90; Rh 0.00 6.00 -6.09; Rh 5.70 1.19 6.27; Rh -5.70 1.19 6.27; Rh -3.80 -2.42 -7.37; Rh 3.80 -2.43 -7.37; Rh -3.80 0.60 8.10; Rh 3.80 0.60 8.10; Rh 1.90 2.39 8.68; Rh -1.90 2.39 8.68; Rh 0.00 0.58 -9.35; Rh -1.90 2.48 -8.94; Rh 0.00 -1.81 9.30; Rh 1.90 2.48 -8.94; Rh -5.70 -1.20 7.53; Rh 5.70 -1.20 7.53; Rh 1.90 -3.62 8.68; Rh -1.90 -3.62 8.68; Rh -5.70 -0.52 -7.77; Rh 5.70 -0.52 -7.77; Rh 0.00 -5.41 8.10; Rh -1.90 -3.52 -8.94; Rh 1.90 -3.52 -8.94; Rh -1.90 0.00 9.92; Rh 1.90 0.00 9.92; Rh -3.80 0.58 -9.35; Rh 3.80 0.58 -9.35; Rh 0.00 4.20 9.30; Rh -3.80 -1.81 9.30; Rh 3.80 -1.81 9.30; Rh -1.90 -1.21 -10.13; Rh 1.90 -1.21 -10.13; Rh 0.00 1.79 10.50; Rh 0.00 -5.43 -9.35; Rh 0.00 2.99 -10.62; Rh 0.00 -3.02 -10.63; Rh -3.80 1.79 10.50; Rh 3.80 1.79 10.50; Rh 0.00 -4.22 10.50; Rh -1.90 1.20 -11.21; Rh 1.90 1.20 -11.21; Rh -5.70 0.00 9.92; Rh 5.70 0.00 9.92; Rh -1.90 -2.42 11.07; Rh 1.90 -2.42 11.07; Rh -3.80 2.99 -10.63; Rh 3.80 2.99 -10.63; Rh -5.70 -1.21 -10.13; Rh 5.70 -1.21 -10.13; Rh 0.00 -0.62 11.70; Rh -1.90 3.59 11.07; Rh 1.90 3.59 11.07; Rh -3.80 -0.62 11.70; Rh 3.80 -0.62 11.70; Rh -5.70 1.20 -11.21; Rh 5.70 1.20 -11.21; Rh 0.00 5.39 11.70"}, "run_times": ["relaxations with the learned potential PET-MAD, which propose the guest's sites, 3 runs (108 to 152 atoms): 104 to 162 s each on 16 vCPUs (AMD EPYC).", "r²SCAN relaxation, 12 runs (108 to 152 atoms): 100 to 569 s each on 8 vCPUs (AMD EPYC).", "r²SCAN single point, with a search for lower electronic states, in the DFT code, 9 runs (108 to 152 atoms): 33 to 179 s each on one H200.", "PBEsol stresses of the perfect crystal, for its lattice, in the DFT code (1 atoms): 6 s on 16 vCPUs (AMD EPYC).", "PBEsol single point, with a search for lower electronic states, in the DFT code, 2 runs (108 atoms): 133 to 144 s each on 8 vCPUs (AMD EPYC).", "RPBE stresses of the perfect crystal, for its lattice, in the DFT code (1 atoms): 5 s on 16 vCPUs (AMD EPYC).", "RPBE single point, with a search for lower electronic states, in the DFT code, 2 runs (108 atoms): 238 to 247 s each on 8 vCPUs (AMD EPYC).", "r²SCAN single point, with a search for lower electronic states, in the DFT code (152 atoms): 45 s on one H100.", "PBEsol single point, with a search for lower electronic states, in the DFT code, 2 runs (152 atoms): 404 to 406 s each on 16 vCPUs (AMD EPYC).", "RPBE single point, with a search for lower electronic states, in the DFT code, 2 runs (152 atoms): 365 to 468 s each on 16 vCPUs (AMD EPYC).", "r²SCAN relaxation, 5 runs (152 atoms): 291 to 658 s each on 16 vCPUs (AMD EPYC).", "r²SCAN single point, with a search for lower electronic states, in the DFT code, 2 runs (152 atoms): 3,318 to 5,740 s each on 16 vCPUs (AMD EPYC).", "PBEsol single point, with a search for lower electronic states, in the DFT code, 3 runs (152 atoms): 29 to 41 s each on one H200.", "RPBE single point, with a search for lower electronic states, in the DFT code, 3 runs (152 atoms): 33 to 36 s each on one H200."]}